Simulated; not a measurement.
{"material": "amorphous Si₅₈Y₃₇Ti₅ oxynitride with 12% N", "family": "silicate, aluminate and oxynitride glasses", "design": {"Al": 0, "Mg": 0, "Sr": 0, "La": 0, "Y": 37, "Sc": 0, "Ta": 0, "Ti": 5, "nitrogen": 12}, "nominal_atomic_percent": {"Si": 21.38, "Y": 13.64, "Ti": 1.84, "O": 55.55, "N": 7.58}, "method": "One small cell of this glass, which a learned potential quenched from the melt. r²SCAN in the DFT code relaxed the atoms without spin, in a cell whose volume the potential had set, and HSE06 was run on the result. A gap lies between a cell's highest filled and lowest empty levels at Γ, so tail and defect states count. The formation energy is from the elements' crystals and O₂ and N₂ molecules, with no correction. The quench is many orders of magnitude faster than any real melt's, and the glass has no hydrogen or pores, so a deposited film may be denser or lighter. This composition may crystallise, unmix or lose nitrogen when it is really melted.", "check_against_measurements": "None of these values has been checked against measurements.", "atoms_in_the_cell": {"N": 6, "O": 45, "Si": 17, "Ti": 1, "Y": 12}, "shows_crystalline_order": false, "formation_energy_ev_per_atom": -3.028, "r2scan_gap_ev": 3.044, "hse06_gap_ev": 4.271, "relaxation": {"converged": true, "steps": 7, "energy_change_ev": -0.117, "largest_force_left_ev_per_angstrom": 0.034}, "structure_from_the_learned_potential": {"cubic_cell_side_angstrom": 10.316, "positions_angstrom": {"N": [[7.0, 5.682, 3.69], [0.589, 2.211, 7.664], [8.581, 5.16, 8.945], [4.343, 5.496, 2.318], [3.96, 8.322, 2.932], [4.534, 7.326, 0.238]], "O": [[9.641, 5.068, 3.875], [7.519, 7.562, 1.572], [7.515, 4.827, 6.386], [5.337, 6.803, 8.074], [3.941, 9.06, 8.612], [4.241, 7.675, 5.393], [1.107, 9.445, 4.02], [0.961, 6.994, 4.755], [7.06, 9.407, 9.4], [1.72, 4.583, 4.728], [10.038, 10.145, 9.007], [1.013, 1.579, 1.376], [9.343, 2.114, 10.111], [6.379, 10.253, 6.691], [4.816, 0.128, 4.595], [2.6, 6.816, 8.742], [0.96, 7.549, 2.174], [7.225, 1.111, 0.962], [9.492, 10.131, 1.544], [5.201, 1.16, 9.599], [9.103, 2.508, 2.321], [8.644, 1.455, 7.527], [9.601, 7.373, 9.972], [9.122, 7.999, 3.629], [4.742, 4.832, 4.74], [1.701, 1.56, 4.692], [10.052, 5.536, 6.542], [6.422, 8.487, 4.355], [2.678, 1.917, 9.181], [5.454, 9.701, 1.22], [3.308, 2.427, 6.778], [6.206, 3.428, 2.761], [6.092, 5.107, 0.26], [0.892, 5.243, 10.125], [2.146, 4.356, 7.984], [3.474, 4.787, 10.184], [3.028, 2.713, 2.663], [2.52, 10.011, 6.373], [9.633, 2.734, 5.18], [2.845, 9.558, 0.789], [7.55, 0.744, 4.297], [8.96, 5.233, 1.231], [8.017, 7.223, 7.256], [10.187, 0.18, 5.966], [5.893, 2.282, 5.481]], "Si": [[0.432, 8.063, 3.591], [2.255, 5.313, 9.252], [9.887, 1.747, 6.385], [5.559, 4.876, 3.245], [9.723, 1.405, 1.286], [1.433, 0.079, 5.3], [8.596, 5.609, 7.328], [4.606, 5.636, 0.705], [9.656, 5.739, 10.104], [0.371, 5.466, 5.06], [2.189, 2.742, 7.897], [6.27, 0.209, 0.003], [4.13, 8.665, 1.322], [9.851, 1.412, 8.737], [4.805, 8.771, 4.288], [4.098, 7.518, 8.858], [6.264, 0.711, 5.258]], "Ti": [[8.371, 6.396, 2.724]], "Y": [[6.145, 6.588, 5.878], [3.112, 6.401, 3.923], [7.48, 3.4, 0.829], [3.207, 1.5, 0.875], [3.797, 2.705, 4.689], [4.21, 0.499, 7.6], [0.673, 8.9, 0.414], [7.069, 7.028, 9.742], [0.836, 2.989, 3.291], [7.576, 9.566, 2.644], [8.285, 9.453, 7.527], [7.676, 3.446, 4.562]]}}, "structure_relaxed_by_dft": {"cubic_cell_side_angstrom": 10.316, "positions_angstrom": {"N": [[7.026, 5.664, 3.653], [0.589, 2.216, 7.643], [8.579, 5.138, 8.921], [4.321, 5.494, 2.334], [3.936, 8.332, 2.95], [4.523, 7.334, 0.25]], "O": [[9.676, 5.07, 3.858], [7.495, 7.544, 1.589], [7.55, 4.838, 6.341], [5.35, 6.811, 8.084], [3.959, 9.057, 8.606], [4.264, 7.683, 5.405], [1.125, 9.444, 4.004], [0.974, 6.992, 4.732], [7.034, 9.399, 9.417], [1.746, 4.582, 4.746], [10.05, 10.163, 9.0], [1.011, 1.592, 1.411], [9.369, 2.128, 10.109], [6.408, 10.238, 6.689], [4.816, 0.126, 4.641], [2.599, 6.826, 8.742], [0.925, 7.565, 2.151], [7.22, 1.117, 0.927], [9.495, 10.139, 1.523], [5.164, 1.157, 9.609], [9.087, 2.512, 2.312], [8.654, 1.443, 7.521], [9.563, 7.373, 9.965], [9.115, 8.008, 3.643], [4.807, 4.837, 4.736], [1.703, 1.56, 4.715], [10.083, 5.524, 6.537], [6.412, 8.472, 4.334], [2.624, 1.919, 9.213], [5.454, 9.706, 1.248], [3.296, 2.416, 6.802], [6.19, 3.426, 2.732], [6.066, 5.094, 0.271], [0.884, 5.284, 10.136], [2.13, 4.359, 8.011], [3.463, 4.812, 10.2], [3.039, 2.72, 2.697], [2.521, 9.97, 6.352], [9.616, 2.719, 5.172], [2.837, 9.556, 0.799], [7.537, 0.737, 4.271], [8.908, 5.24, 1.185], [8.044, 7.214, 7.249], [10.184, 0.165, 5.961], [5.906, 2.272, 5.492]], "Si": [[0.426, 8.065, 3.586], [2.249, 5.329, 9.266], [9.892, 1.733, 6.368], [5.566, 4.882, 3.224], [9.725, 1.415, 1.289], [1.434, 0.07, 5.3], [8.62, 5.602, 7.303], [4.592, 5.654, 0.725], [9.64, 5.744, 10.081], [0.393, 5.462, 5.047], [2.181, 2.746, 7.911], [6.238, 0.212, 0.011], [4.121, 8.67, 1.336], [9.859, 1.428, 8.729], [4.804, 8.78, 4.291], [4.103, 7.524, 8.861], [6.279, 0.706, 5.263]], "Ti": [[8.383, 6.393, 2.705]], "Y": [[6.169, 6.604, 5.869], [3.131, 6.419, 3.969], [7.457, 3.407, 0.797], [3.19, 1.508, 0.898], [3.808, 2.717, 4.72], [4.206, 0.491, 7.589], [0.679, 8.886, 0.388], [7.045, 7.0, 9.752], [0.872, 2.98, 3.29], [7.591, 9.537, 2.645], [8.282, 9.444, 7.582], [7.678, 3.44, 4.544]]}}, "run_times": ["a learned potential's quench at 7 K/ps in LAMMPS, 4 melts to a run, 4 runs (399 to 401 atoms): 3,886 to 4,923 s each on 4 vCPUs (AMD EPYC).", "a learned potential's quench of 6 small cells in LAMMPS (79 atoms): 286 s on 4 vCPUs (AMD EPYC).", "r²SCAN relaxation, 6 runs (79 to 81 atoms): 27 to 76 s each on 16 vCPUs (AMD EPYC).", "r²SCAN single point, 6 runs (79 to 81 atoms): 7 to 16 s each on 16 vCPUs (AMD EPYC, Intel Xeon).", "HSE06 single point, 6 runs (79 to 81 atoms): 13 to 26 s each on 16 vCPUs (AMD EPYC)."]}